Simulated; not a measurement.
{"formula": "ZrNb2Sb", "space_group": "Cmcm", "property": "Bader charges", "method": {"name": "r²SCAN, with Bader's analysis of the density", "program": "our DFT code", "known_error": "In our tests on over 100 crystals, our DFT code's and VASP's mean charges of an element differed by 0.01 e in the median, and by about 0.3 e at most, in perchlorates, where our DFT code's match a calculation with all the electrons."}, "notes": ["A Bader charge is not an oxidation state: in a salt it's usually smaller, and in an alloy it also counts how the atoms share the space.", "Our own script averages the atoms' charges, and gives any maximum of the density on a bond between two like atoms of a non-metal or metalloid to those atoms.", "Electrons between the atoms, as in an electride, count as an atom's unless the density has a maximum there.", "The values leave out spin–orbit coupling."], "caution": "The crystal's structure or ground state is in some doubt; see the notes after the results.", "values": {"mean_charges_e": {"Zr": 1.22, "Nb": 0.19, "Sb": -1.59}, "mean_basin_volumes_Å3": {"Zr": 16.9, "Nb": 18.1, "Sb": 28.1}}, "structure": {"cell": {"a": 3.623, "b": 20.237, "c": 4.434}, "sites": [["Zr", "4c", 0, 0.1927, 0.25], ["Nb", "4c", 0, 0.5617, 0.25], ["Nb", "4c", 0, 0.9472, 0.25], ["Sb", "4c", 0, 0.3383, 0.25]], "relaxed_in": "r²SCAN", "starting_structure": "a guess, made by putting other elements into another crystal's structure, and relaxing or resizing it with learned potentials"}, "ground_state": {"method": "r²SCAN", "program": "our DFT code", "energy_above_hull_meV_per_atom": 4, "magnetic_order": "none"}, "notes_on_the_results": {"notes": ["The remaining notes are on the crystal's structure and ground state.", "Learned potentials relaxed some other structures of this formula and put them higher, and DFT didn't calculate them, so one may still be lower."]}, "run_times": {"this_property": ["Our DFT code, r²SCAN single point with Bader charges (8 atoms, 540 k-points): 31 s on 4 vCPUs (AMD EPYC)."]}}